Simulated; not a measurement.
{"property": "how strain changes a point defect's energies", "host": "zinc-blende AlAs", "formula": "AlAs", "defect": "C on a site of As paired with an interstitial H", "symbol": "C_As–H_i", "method": "Plane-wave PAW DFT, in a supercell of 256 sites with one k-point away from Γ, Gaussian smearing of 0.01 eV and no symmetry, at 0 K and without vibrations, dispersion or spin–orbit coupling. Each charge starts from its own lowest site, structure and spin, which a search of many sites, rebonded shapes and random moves had found in r²SCAN and HSE06, without strain and with an older build. HSE06 relaxed the atoms to 0.005 eV/Å without strain, and to 0.01 at each strain of the series. DD-r²SCAN and r²SCAN each moved the atoms again, without strain. Each method has its own lattice and elastic constants, and its cutoff's middle is 510 eV in HSE06, 570 eV in DD-r²SCAN and 570 eV in r²SCAN. DD-r²SCAN is a dielectric-dependent global hybrid on r²SCAN, whose 12.1% of exact exchange is the inverse of r²SCAN's optical permittivity. G₀W₀ gives only the slope of the host's gap, on r²SCAN's orbitals and lattice and among 6×6×6 k-points. Each relaxed cell was searched for lower electronic states. A strained one starts from the unstrained structure and magnetic order, so another form may come lower under strain. Dipoles come from the stress less the perfect supercell's, averaged over the defect's own symmetry. Charged formation energies have Kumagai and Oba's correction, with r²SCAN's static permittivity and its slope in the strain. Their dipoles take the band edge's own slope, in place of the program's estimated offset.", "known_error": "Against measurements, and as a share of their mean size, HSE06 missed the volumes of 12 dopants in Si, Ge, GaAs and diamond by 20% on average, the pressure shifts of 16 levels in Si, Ge, GaAs and InP by 19%, and the traceless dipoles of 6 defects in Si and diamond by 26%, with every clear sign right. Most of those levels' shifts are largely the band's own. No other host was checked, and so no oxide or nitride.", "definitions": "Strain and stress are positive in tension. The conventional cell's a lies along x and its b in the plane of x and y, and tensors are listed as xx, yy, zz, yz, xz and xy. The elastic dipole is minus the formation energy's slope in the strain, with the atoms' chemical potentials fixed. The relaxation volume is that energy's slope in the pressure, where 1 Å³ is 6.24 meV/GPa. It's the crystal's change of volume at a fixed number of sites. An atom's listed neighbours are only its nearest, and may leave out bonds that are over about a tenth longer. A charged defect's values depend on where its electrons go, and have the Fermi level tied to the valence band's top unless they name the conduction band. Where a strain splits either edge, dipoles and slopes take its mean, while the series takes the highest valence state and the lowest conduction one. Under biaxial strain the crystal is a film on the named plane with a free face, and under uniaxial stress a bar along the named direction with free sides, both by linear elasticity. Slopes are for the printed orientation under each equivalent plane or direction. The series takes at each sign the one that lowers the energy most, as if the defect could turn. Each charge is oriented and turned by itself, so the difference of two charges' printed slopes needn't be a level's.", "notes": [], "host_crystal": {"space_group": "F-43m", "a_b_c_Å": {"HSE06": [5.682, 5.682, 5.682], "DD-r²SCAN": [5.667, 5.667, 5.667], "r²SCAN": [5.679, 5.679, 5.679]}, "volume_per_atom_Å3": {"HSE06": 22.94, "DD-r²SCAN": 22.76, "r²SCAN": 22.89}, "bulk_modulus_GPa": {"HSE06": 76, "DD-r²SCAN": 78, "r²SCAN": 76}, "elastic_constants_in_HSE06_GPa": {"C11": 116, "C12": 55, "C44": 57}, "band_gap_eV": {"HSE06": 2.09, "DD-r²SCAN": 2.34, "r²SCAN": 1.81}, "gap_under_pressure_meV_per_GPa": {"HSE06": -20.7, "DD-r²SCAN": -18.4, "r²SCAN": -19.6, "G₀W₀": -13.2}, "dipole_to_add_per_unit_charge_for_the_conduction_band_in_HSE06_eV": [-1.6, -1.6, -1.6, 0.0, 0.0, 0.0]}, "states": [{"charge": 0, "net_spin_μB": 0, "structure_in_HSE06": {"point_group_within_0.04_Å": "3m", "in_words": "One C has 1 H at 1.12 Å and 3 Al at 2.01 Å, and lies 0.34 Å from a site of As, which in the perfect crystal has 4 neighbours at a mean 2.46 Å. One H lies between the sites, with 1 C at 1.12 Å. The host's other largest moves are Al by 0.49 Å, Al by 0.37 Å, Al by 0.37 Å and Al by 0.37 Å.", "nearest_atoms_Å": ["C 0.32 -0.32 0.32", "H -0.32 0.32 -0.32", "Al -1.00 -1.40 1.40", "Al 1.40 0.99 1.40", "Al 1.40 -1.40 -0.99", "Al -1.58 1.57 -1.57"]}, "Bader_charges_and_volumes_in_HSE06": "C -2.08 e and 23.0 Å³; H -0.16 e and 6.6 Å³; the perfect host's Al +2.07 e and 7.4 Å³; the perfect host's As -2.07 e and 38.5 Å³", "elastic_dipole_eV": {"HSE06": [-6.4, -6.4, -6.4, -2.5, 2.5, -2.5], "DD-r²SCAN": [-6.6, -6.6, -6.6, -2.4, 2.4, -2.4], "r²SCAN": [-6.5, -6.5, -6.5, -2.4, 2.4, -2.4]}, "relaxation_volume_Å3": {"HSE06": -13.6, "DD-r²SCAN": -13.5, "r²SCAN": -13.7}, "slopes_of_the_formation_energy": {"meV_per_%_of_biaxial_strain": {"(0 0 1), (0 1 0), (1 0 0)": {"HSE06": 67, "DD-r²SCAN": 69, "r²SCAN": 68}}, "meV_per_%_of_strain_under_uniaxial_stress": {"[1 1 0], [1 0 -1], [0 1 1]": {"HSE06": 58, "DD-r²SCAN": 59, "r²SCAN": 58}, "[1 -1 0], [0 1 -1], [1 0 1]": {"HSE06": 7, "DD-r²SCAN": 9, "r²SCAN": 9}}}}, {"charge": -2, "net_spin_μB": 0, "structure_in_HSE06": {"point_group_within_0.04_Å": "mm2", "in_words": "One C has 4 Al at 1.97 to 2.02 Å, and lies on a site of As, which in the perfect crystal has 4 neighbours at a mean 2.46 Å. One H lies between the sites, with 2 Al at 1.80 Å. The host's other largest moves are Al by 0.61 Å, Al by 0.61 Å, Al by 0.44 Å and Al by 0.44 Å.", "nearest_atoms_Å": ["H -1.30 0.00 0.00", "C 1.30 0.00 0.00", "Al -0.16 0.99 -0.99", "Al -0.16 -0.99 0.99", "Al 2.40 1.16 1.16", "Al 2.40 -1.16 -1.16"]}, "Bader_charges_and_volumes_in_HSE06": "C -2.89 e and 26.3 Å³; H -0.82 e and 8.4 Å³", "elastic_dipole_eV": {"HSE06": [-12.7, -11.6, -11.6, 0.4, 0.0, 0.0], "DD-r²SCAN": [-12.4, -11.5, -11.5, 0.5, 0.0, 0.0], "r²SCAN": [-12.2, -11.3, -11.3, 0.5, 0.0, 0.0]}, "relaxation_volume_Å3": {"HSE06": -25.4, "DD-r²SCAN": -24.2, "r²SCAN": -24.6}, "relaxation_volume_with_the_Fermi_level_at_the_conduction_band_Å3": {"HSE06": -18.7, "DD-r²SCAN": -18.3, "r²SCAN": -18.3}, "slopes_of_the_formation_energy": {"meV_per_%_of_biaxial_strain": {"(0 0 1), (0 1 0)": {"HSE06": 133, "DD-r²SCAN": 130, "r²SCAN": 128}, "(1 0 0)": {"HSE06": 112, "DD-r²SCAN": 112, "r²SCAN": 111}}, "meV_per_%_of_strain_under_uniaxial_stress": {"[1 1 0], [1 -1 0], [1 0 -1], [1 0 1]": {"HSE06": 65, "DD-r²SCAN": 64, "r²SCAN": 63}, "[0 1 1]": {"HSE06": 51, "DD-r²SCAN": 50, "r²SCAN": 49}, "[0 1 -1]": {"HSE06": 58, "DD-r²SCAN": 60, "r²SCAN": 60}}}}], "levels": [{"transition": "(0/-2)", "above_the_valence_band_eV": {"HSE06": 1.65, "DD-r²SCAN": 1.72, "r²SCAN": 1.39}, "growth_of_its_distance_from_the_valence_band_meV_per_GPa": {"HSE06": -37, "DD-r²SCAN": -33, "r²SCAN": -34}, "growth_of_its_distance_from_the_conduction_band_meV_per_GPa": {"HSE06": 16, "DD-r²SCAN": 15, "r²SCAN": 14}}], "agreement_of_the_methods": "Each of the defect's volumes and slopes has 3 methods. Of the 13 that aren't close to zero, they agree on every sign, and their range is a median 3% of the largest size. They agree on the order of the charges' volumes.", "series_in_HSE06": {"hydrostatic_pressure": {"volume_change_%": [-1.5, 0.0, 1.5], "pressure_GPa": [1.17, 0.0, -1.1], "band_gap_eV": [2.067, 2.091, 2.115], "charge_0": {"change_in_formation_energy_meV": [-100, 0, 93], "mean_distance_from_C_to_its_1_nearest_H_Å": [1.119, 1.119, 1.119], "mean_distance_from_H_to_its_1_nearest_C_Å": [1.119, 1.119, 1.119]}, "charge_-2": {"change_in_formation_energy_meV": [-185, 0, 176], "mean_distance_from_C_to_its_4_nearest_Al_Å": [1.984, 1.993, 2.001], "mean_distance_from_H_to_its_2_nearest_Al_Å": [1.808, 1.805, 1.803]}, "(0/-2)_above_the_valence_band_eV": [1.606, 1.649, 1.69]}, "biaxial_strain_on_(0 0 1)_unless_another_is_named": {"strain_%": [-2.0, -1.0, 0.0, 1.0, 2.0], "stress_GPa": [-2.53, -1.23, 0.0, 1.15, 2.24], "volume_change_per_unit_strain": 1.05, "band_gap_eV": [1.917, 2.006, 2.091, 1.98, 1.877], "rise_of_the_valence_top_beyond_its_mean_slope_meV": [78, 36, 0, 64, 128], "what_spin–orbit_coupling_would_add_to_that_rise_meV": [1, 0, 0, -26, -43], "charge_0": {"change_in_formation_energy_meV": [-153, -72, 0, 63, 119], "mean_distance_from_C_to_its_1_nearest_H_Å": [1.119, 1.119, 1.119, 1.119, 1.119], "mean_distance_from_H_to_its_1_nearest_C_Å": [1.119, 1.119, 1.119, 1.119, 1.119]}, "charge_-2": {"plane": ["(0 0 1)", "(0 0 1)", null, "(1 0 0)", "(1 0 0)"], "change_in_formation_energy_meV": [-422, -206, 0, -19, -37], "mean_distance_from_C_to_its_4_nearest_Al_Å": [1.98, 1.986, 1.993, 1.997, 2.002], "mean_distance_from_H_to_its_2_nearest_Al_Å": [1.817, 1.811, 1.805, 1.813, 1.816]}, "(0/-2)_above_the_valence_band_eV": [1.514, 1.582, 1.649, 1.608, 1.571]}, "uniaxial_stress_along_[1 1 0]_unless_another_is_named": {"strain_%": [-1.0, 0.0, 1.0], "stress_GPa": [-1.19, 0.0, 1.14], "volume_change_per_unit_strain": 0.51, "band_gap_eV": [2.005, 2.091, 2.03], "rise_of_the_valence_top_beyond_its_mean_slope_meV": [62, 0, 31], "what_spin–orbit_coupling_would_add_to_that_rise_meV": [-24, 0, -2], "charge_0": {"direction": ["[1 1 0]", null, "[1 -1 0]"], "change_in_formation_energy_meV": [-58, 0, 4], "mean_distance_from_C_to_its_1_nearest_H_Å": [1.119, 1.119, 1.12], "mean_distance_from_H_to_its_1_nearest_C_Å": [1.119, 1.119, 1.12]}, "charge_-2": {"direction": ["[1 1 0]", null, "[0 1 1]"], "change_in_formation_energy_meV": [-189, 0, -12], "mean_distance_from_C_to_its_4_nearest_Al_Å": [1.99, 1.993, 1.995], "mean_distance_from_H_to_its_2_nearest_Al_Å": [1.809, 1.805, 1.806]}, "(0/-2)_above_the_valence_band_eV": [1.583, 1.649, 1.641]}}, "run_times": ["HSE06 relaxation and search for lower states of the perfect supercell, in the DFT code (256 atoms): 82 s on one H200.", "HSE06 relaxation and search for lower states, in the DFT code, 2 runs (257 atoms): 92 to 95 s each on one H200.", "HSE06 relaxations and searches for lower states under strain of the perfect supercell, in the DFT code, 5 runs (256 atoms): 155 to 287 s each on one H200.", "HSE06 relaxations and searches for lower states under strain of the perfect supercell, in the DFT code (256 atoms): 311 s on one H100.", "HSE06 relaxations and searches for lower states under strain, in the DFT code, 2 runs (257 atoms): 655 to 684 s each on one H200.", "DD-r²SCAN relaxation and search for lower states of the perfect supercell, in the DFT code (256 atoms): 118 s on one H200.", "DD-r²SCAN relaxation and search for lower states, in the DFT code, 2 runs (257 atoms): 119 to 121 s each on one H200.", "r²SCAN relaxation and search for lower states of the perfect supercell, in the DFT code (256 atoms): 209 s on 32 vCPUs (AMD EPYC).", "r²SCAN relaxation and search for lower states, in the DFT code, 2 runs (257 atoms): 341 to 518 s each on 32 vCPUs (AMD EPYC, Intel Xeon)."]}